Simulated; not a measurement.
{"formula": "Rb5SrNbAs4", "space_group": "Cc", "property": "orbital make-up of the electronic states", "method": {"name": "r²SCAN+rVV10, with Löwdin's projections of the states", "program": "our DFT code", "known_error": "In our tests on 61 crystals, our DFT code and VASP agreed within 0.05 eV on a centre and 1 point on a share nine times in ten, but another choice of orbitals often changes a share by 10 to 60% of itself, and typically moves a centre by 0.1 eV, or by 0.3 for an early metal's d and 0.7 for a metal's p."}, "notes": ["Our DFT code projects the states on free atoms' orbitals, made orthogonal by Löwdin's method, and our own script averages over energy, so counts and shares are approximate.", "A shell's centre is the mean energy of the middle 80% of its filled states, over all its element's atoms, and its marks are the means around their 10% and 90% points. Its count includes its share of the bonds, so a formally empty shell has one too.", "Energies are from the valence-band top, and states are counted down to −17 eV. A shell may have gaps between its marks, so its centre is a mean and needn't be a level. Weight in a distant band can pull a mark far out, and the centre too.", "The shares of the highest filled and the lowest empty state are means over any states that are degenerate with them. Those within 0.3 eV can differ, since a flatter band nearby can outweigh that state.", "The empty d shell of Sr is projected on for the shares, and not for the counts.", "The d shell of Sr is wide enough to take in part of the neighbours' states, so its weight in the filled states can be too high.", "These states are calculated without spin–orbit coupling, which would split Rb 4p.", "The remaining notes are on the crystal's structure and ground state.", "The gap in r²SCAN+rVV10 is typically 20 to 30% too narrow, by our tests."], "caution": "Some of these results are doubtful; see the notes after them.", "structure": {"cell": {"a": 10.579, "b": 18.542, "c": 8.009, "beta": 94.17}, "sites": [["Rb", "4a", 0, 0.0278, 0], ["Rb", "4a", 0.0073, 0.3624, 0.3102], ["Rb", "4a", 0.2313, 0.4284, 0.7587], ["Rb", "4a", 0.2939, 0.0678, 0.3417], ["Rb", "4a", 0.2962, 0.2652, 0.4976], ["Sr", "4a", 0.2035, 0.2355, 0.0051], ["Nb", "4a", 0.0037, 0.1711, 0.6037], ["As", "4a", 0.0216, 0.1738, 0.2949], ["As", "4a", 0.1937, 0.1091, 0.7378], ["As", "4a", 0.3013, 0.3899, 0.1676], ["As", "4a", 0.4973, 0.2024, 0.2119]], "relaxed_in": "r²SCAN+rVV10", "starting_structure": "a guess, made by putting other elements into another crystal's structure, and relaxing or resizing it with learned potentials"}, "values": {"filled_shells": {"Rb 4p": {"electrons_per_atom": 6.0, "centre_eV": -11.84, "lower_mark_eV": -12.2, "upper_mark_eV": -11.4}, "Nb 4d": {"electrons_per_atom": 4.1, "centre_eV": null, "lower_mark_eV": null, "upper_mark_eV": -1.3}, "As 4s": {"electrons_per_atom": 1.7, "centre_eV": -9.19, "lower_mark_eV": -9.8, "upper_mark_eV": -8.9}, "As 4p": {"electrons_per_atom": 4.4, "centre_eV": -1.13, "lower_mark_eV": -2.1, "upper_mark_eV": -0.2}}, "shares_within_0.3_eV_of_the_valence_band_top_percent": {"As 4p": 88, "Sr 4d": 4, "Nb 4d": 1, "the rest": 7}, "shares_within_0.3_eV_of_the_conduction_band_bottom_percent": {"Nb 4d": 21, "As 4s": 8, "As 4p": 5, "Sr 4d": 3, "the rest": 63}, "shares_of_the_highest_filled_state_percent": {"As 4p": 91, "Sr 4d": 4, "Nb 4d": 1, "the rest": 5}, "shares_of_the_lowest_empty_state_percent": {"Nb 4d": 20, "As 4s": 10, "Sr 4d": 2, "As 4p": 2, "the rest": 66}}, "ground_state": {"method": "r²SCAN+rVV10", "program": "our DFT code", "energy_above_hull_meV_per_atom": 0, "magnetic_order": "none"}, "notes_on_the_results": {"notes": ["Part of Nb 4d lies far down, among the s bands, which pull its lower mark down to −5.3 eV, and can pull its centre too, which comes out at −1.69 eV, so neither is given as a value.", "The highest energy at which Rb 4p holds most of the states is −11.32 eV, and the next band begins 1.55 eV above that.", "The rest of the states lies in shells that aren't named, such as most elements' outer s, or in no orbital, as between the atoms. At the conduction-band bottom it is so large that the named shells are a poor description. Most metals' empty p shells aren't projected on, so their neighbours' counts and shares take in part of that weight."]}, "run_times": {"this_property": ["Our DFT code, r²SCAN+rVV10 single point with density of states, 2 runs (22 atoms, 36 k-points, 252-point k-mesh for the density of states): 3.8 to 5.0 min each on 16 vCPUs (Intel Xeon).", "Of these, the runs added for the analysis of the shells (methods run: r²SCAN+rVV10) used 80 vCPU-minutes.", "Of these, the runs added for the analysis of the band edges (methods run: r²SCAN+rVV10) used 61 vCPU-minutes.", "A calculation may also rest on runs that weren't added for it."]}}